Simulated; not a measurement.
{"material": "amorphous Si₅₉Al₂₇Y₁₄ oxynitride with 18% N", "family": "silicate, aluminate and oxynitride glasses", "design": {"Al": 27, "Mg": 0, "Sr": 0, "La": 0, "Y": 14, "Sc": 0, "Ta": 0, "Ti": 0, "nitrogen": 18}, "nominal_atomic_percent": {"Si": 22.29, "Al": 10.2, "Y": 5.29, "O": 51.02, "N": 11.2}, "method": "One small cell of this glass, which a learned potential quenched from the melt. r²SCAN in the DFT code relaxed the atoms without spin, in a cell whose volume the potential had set, and HSE06 was run on the result. A gap lies between a cell's highest filled and lowest empty levels at Γ, so tail and defect states count. The formation energy is from the elements' crystals and O₂ and N₂ molecules, with no correction. The quench is many orders of magnitude faster than any real melt's, and the glass has no hydrogen or pores, so a deposited film may be denser or lighter. This composition may crystallise, unmix or lose nitrogen when it is really melted.", "check_against_measurements": "None of these values has been checked against measurements.", "atoms_in_the_cell": {"Al": 9, "N": 9, "O": 42, "Si": 18, "Y": 4}, "shows_crystalline_order": false, "formation_energy_ev_per_atom": -2.74, "r2scan_gap_ev": 3.858, "hse06_gap_ev": 4.903, "relaxation": {"converged": true, "steps": 9, "energy_change_ev": -0.131, "largest_force_left_ev_per_angstrom": 0.017}, "structure_from_the_learned_potential": {"cubic_cell_side_angstrom": 10.175, "positions_angstrom": {"Al": [[3.124, 6.612, 9.926], [3.516, 5.89, 3.985], [7.728, 5.734, 1.006], [4.937, 1.052, 5.579], [0.997, 2.747, 3.262], [6.815, 7.394, 8.53], [10.052, 8.065, 4.965], [0.842, 6.985, 7.579], [10.008, 10.126, 7.224]], "N": [[1.727, 7.799, 0.29], [6.598, 6.736, 2.227], [4.77, 4.615, 3.372], [6.146, 0.513, 8.729], [8.488, 4.186, 0.057], [2.786, 9.849, 2.006], [5.832, 3.45, 8.939], [1.267, 5.352, 6.639], [9.458, 6.285, 5.158]], "O": [[4.037, 2.385, 4.852], [0.269, 3.652, 4.718], [6.535, 10.035, 5.448], [8.879, 10.057, 8.491], [4.234, 10.096, 6.863], [0.386, 8.505, 6.695], [7.376, 7.259, 6.84], [8.597, 8.905, 4.404], [7.973, 2.609, 8.204], [8.12, 4.787, 7.169], [3.814, 4.393, 7.392], [1.485, 0.496, 9.931], [3.689, 9.556, 9.534], [1.0, 1.313, 7.533], [2.583, 3.227, 2.799], [4.803, 1.732, 2.465], [5.5, 9.285, 2.092], [0.814, 5.293, 0.507], [6.959, 5.852, 9.378], [7.422, 4.44, 2.504], [10.105, 3.082, 1.827], [1.78, 5.696, 3.955], [7.304, 8.487, 9.827], [9.078, 0.858, 5.96], [0.612, 3.002, 9.336], [3.592, 4.921, 9.886], [7.913, 1.043, 3.49], [0.998, 1.079, 3.673], [7.857, 0.589, 0.68], [9.119, 6.94, 1.175], [4.416, 7.293, 0.676], [9.91, 6.85, 8.873], [4.323, 10.005, 4.305], [0.047, 9.508, 1.924], [5.973, 2.138, 6.503], [3.19, 2.407, 8.968], [5.294, 8.135, 7.994], [3.745, 6.385, 5.729], [6.792, 5.719, 4.868], [2.648, 6.805, 8.116], [1.247, 8.63, 4.083], [4.354, 7.36, 3.447]], "Si": [[1.683, 1.777, 8.982], [7.441, 4.27, 8.82], [0.665, 5.258, 5.023], [4.068, 3.009, 3.38], [2.932, 5.64, 6.934], [1.257, 9.816, 2.957], [4.784, 9.671, 8.349], [8.008, 0.215, 4.869], [4.135, 3.794, 8.894], [6.383, 2.078, 8.028], [5.164, 7.635, 2.029], [0.299, 6.863, 0.23], [7.973, 6.005, 5.993], [4.3, 0.136, 2.709], [2.376, 9.413, 0.372], [6.324, 5.354, 3.31], [10.136, 3.913, 0.389], [7.592, 10.052, 9.424]], "Y": [[7.884, 2.402, 1.847], [5.131, 8.271, 5.594], [8.196, 8.915, 2.006], [9.726, 2.987, 6.85]]}}, "structure_relaxed_by_dft": {"cubic_cell_side_angstrom": 10.175, "positions_angstrom": {"Al": [[3.101, 6.571, 9.971], [3.527, 5.893, 3.992], [7.714, 5.725, 0.988], [4.83, 1.116, 5.599], [1.005, 2.76, 3.24], [6.802, 7.376, 8.501], [10.07, 8.091, 4.969], [0.839, 6.944, 7.568], [10.038, 10.109, 7.259]], "N": [[1.716, 7.808, 0.278], [6.589, 6.749, 2.234], [4.765, 4.626, 3.361], [6.183, 0.499, 8.688], [8.511, 4.197, 0.019], [2.766, 9.872, 2.024], [5.85, 3.423, 8.934], [1.292, 5.33, 6.615], [9.484, 6.318, 5.17]], "O": [[3.944, 2.44, 4.859], [0.246, 3.675, 4.691], [6.539, 9.996, 5.463], [8.937, 10.064, 8.55], [4.197, 10.129, 6.899], [0.391, 8.492, 6.705], [7.341, 7.228, 6.803], [8.635, 8.943, 4.369], [7.979, 2.6, 8.161], [8.15, 4.775, 7.149], [3.849, 4.388, 7.419], [1.499, 0.493, 9.926], [3.712, 9.57, 9.559], [1.019, 1.322, 7.529], [2.572, 3.252, 2.755], [4.786, 1.747, 2.492], [5.482, 9.298, 2.124], [0.845, 5.297, 0.494], [6.931, 5.836, 9.353], [7.378, 4.427, 2.411], [10.113, 3.078, 1.792], [1.789, 5.707, 3.935], [7.32, 8.47, 9.788], [9.084, 0.829, 5.997], [0.647, 3.013, 9.32], [3.628, 4.894, 9.944], [7.901, 1.142, 3.582], [0.982, 1.099, 3.668], [7.844, 0.55, 0.703], [9.12, 6.922, 1.169], [4.366, 7.293, 0.733], [9.908, 6.839, 8.864], [4.276, 10.063, 4.323], [0.034, 9.506, 1.95], [5.941, 2.14, 6.494], [3.211, 2.395, 8.962], [5.281, 8.148, 7.984], [3.748, 6.371, 5.742], [6.857, 5.629, 4.828], [2.638, 6.744, 8.151], [1.266, 8.661, 4.103], [4.345, 7.386, 3.481]], "Si": [[1.702, 1.776, 8.984], [7.447, 4.262, 8.797], [0.674, 5.269, 5.003], [4.043, 3.032, 3.371], [2.954, 5.615, 6.949], [1.248, 9.834, 2.973], [4.793, 9.681, 8.363], [7.998, 0.207, 4.89], [4.15, 3.793, 8.916], [6.398, 2.066, 7.999], [5.149, 7.652, 2.057], [0.297, 6.857, 0.219], [7.985, 5.989, 5.967], [4.286, 0.161, 2.713], [2.389, 9.41, 0.388], [6.325, 5.336, 3.283], [10.152, 3.92, 0.363], [7.605, 10.038, 9.427]], "Y": [[7.906, 2.37, 1.859], [5.064, 8.327, 5.603], [8.218, 8.869, 2.005], [9.729, 2.949, 6.815]]}}, "run_times": ["a learned potential's quench at 7 K/ps in LAMMPS, 4 melts to a run, 4 runs (400 to 402 atoms): 4,199 to 4,332 s each on 4 vCPUs (AMD EPYC).", "a learned potential's quench of 6 small cells in LAMMPS (82 atoms): 236 s on 4 vCPUs (AMD EPYC).", "r²SCAN relaxation, 6 runs (82 atoms): 40 to 73 s each on 16 vCPUs (AMD EPYC, Intel Xeon).", "r²SCAN single point, 6 runs (82 atoms): 6 to 14 s each on 16 vCPUs (AMD EPYC, Intel Xeon).", "HSE06 single point, 6 runs (82 atoms): 13 to 26 s each on 16 vCPUs (AMD EPYC, Intel Xeon)."]}